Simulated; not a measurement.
{"film": "amorphous In–Ga–Zn oxide (In:Ga:Zn = 5:1:3)", "defect": "one Cl in place of an O", "series": "Cl atoms in place of O in amorphous In–Ga–Zn oxide (In:Ga:Zn = 5:1:3), from site to site", "method": "Plane-wave PAW DFT in our DFT code, at the one k-point (¼, ¼, ¼) and at the film's own fixed lattice. r²SCAN found the structures, with the middle of a smooth cutoff at 330 eV in the searches and then at 540 eV. HSE06, DD-PBE0 and HISS are single points at those structures, at 510 eV. DD-PBE0 has 1/ε∞ = 0.255 of exact exchange, by the film's calculated ε∞, and HISS is a double range-separated hybrid. An even number of electrons was relaxed without spin, and then tested for a lower magnetic state in r²SCAN, but not in the hybrids. \"HSE06, relaxed\" is no single point, but has each structure converged again in HSE06. At each charge DFT relaxed starting structures about the site. Where a first round of those gave a form of the wanted sort, with an even number of electrons, a learned potential proposed more. The lowest form of that sort was taken, which needn't be the lowest in the cell. Where hops were searched, it then settled, step by step, into any lower minimum that it reaches with its charge kept, either over less than 0.2 eV or, if that minimum is no hop away, by a way no higher than its lowest hop. The film wasn't annealed about it. At +1 it's the ion Cl⁻ at the chosen O's site, or within 2.5 Å of it. At −1, r²SCAN searched for a form that traps two further electrons on metals, of which one lies within 4.2 Å of that site or of the ion. Where there is none, or the level (+1/−1) lies over the conduction edge, it's a shallow donor as far as this search shows, and any such trap is at most metastable. Its starts had the ion at or beside its site, so that form and level are for an ion that has had no time to diffuse away. Parting into a neutral vacancy and a distant ion is often lower, and is estimated apart, where both were calculated. That adds the vacancy's formation energy to that of the added ion that is its cell's lowest in r²SCAN, with no interaction or barrier. Charge 0 wasn't searched, since all three traps of one electron that we tested gave it to the band in a larger cell. A hop moves the defect by over 1.5 Å, or changes which anions are bonded to each other. It keeps its charge all the way, and in r²SCAN has a barrier back of at least 0.15 eV. Ways on which the charge leaves for a band weren't aimed at, and don't count. A move of under 2.5 Å counts only if the ion both loses a metal and gains one. Changing places with an O was hardly searched. A hop may only cross the void that it's in, and leaving that can take several times as much, so the lowest doesn't show how mobile it is. Its hops were aimed at places between the film's atoms. Most leave its own site vacant, though an O may move in. Those by way of a second vacancy, which may be far lower, weren't searched. A hop's barrier is r²SCAN's highest saddle over the start, with no zero-point energy or correction for images. Where it has several, those within 0.1 eV of that one were tested too, and some lower ones, as where its prefactor is large. Its rate adds the waiting time over any of them that lengthens the wait by a quarter or more in some method. An untested one may still be the slowest. A rate is along that one way, and counts no time in any minimum but the start. A hop's end may fall further. A single hop may be undone, so these aren't the activation energies of diffusion. Climbing-image nudged elastic bands (NEBs) ran towards the likeliest neighbouring minima. A saddle was sought at each hump, and any that converged was relaxed down both sides, until saddles, or NEBs with no hump, joined the two ends, or a few rounds had run. The lowest hops found are given, with each sort of end in turn. Rates are from harmonic transition-state theory with quantum modes and no thermal expansion, times Skodje and Truhlar's tunnelling factor for a parabolic barrier. A prefactor is one saddle's rate divided by exp(−barrier/kT), so it includes the zero-point energy, which the barrier leaves out. Every method's rate has r²SCAN's prefactor, in which any other mode within 15 cm⁻¹ of zero counts as 15. The modes are the whole cell's, at the lower cutoff. Structures and charges are r²SCAN's. A way that was still unjoined after a few rounds of NEBs was dropped, unless those put it under every joined hop, in which case more were run. In, Ga and Zn count as bonded to O, F or N within 2.65, 2.35 and 2.5 Å, and to Cl within 0.35 more. Two anions are bonded within 2.1 Å, or 2.3 with Cl. A metal's count of O leaves out an added O₂. Its bond to O is broken or made if it passes that length by 0.15 Å on both sides.", "film's_making": "The film is modelled by 6 cubic, periodic and stoichiometric cells of 168 atoms, with no surface and no hydrogen of their own. A learned potential cooled each from a melt, at 10 K/ps from 1,900 to 700 K, at no pressure. 2 more of this film's cells were dropped for beginning to crystallise. r²SCAN relaxed the cells to zero pressure, though a cube keeps a shear stress of about 1 GPa, and aged them: it put a vacancy (neutral, and +2) or a proton at each O, or a hydride beside each metal atom, relaxed, undid that and relaxed again, and kept any form that was over 0.04 eV lower with no O–O or metal–metal bond. A wider search can still find lower ones. A sputtered or ALD film isn't made so, and its structure may differ.", "known_errors": "At 14 sites of seven such defects in two compositions, r²SCAN's search was repeated with about twice the starts and paths. Two, of F and Cl in an O's place, found lower starts and hadn't ended. Of the others' 14 lowest barriers, eight stayed within 0.05 eV, and six fell, by 3 to 23%, so a lower hop is often missed. Converged again in cells four times as large, in r²SCAN at the lower cutoff, 13 barriers moved by 0.06 eV (root mean square; 4% of their mean), and one of them by about 20%. Another, which moves 26 atoms, didn't converge there. At the same structures, 94 r²SCAN barriers, none of them O₂'s, differed in VASP by 0.05 eV (root mean square; 4% of their mean), and the oxide ion's by 9%. Against the RPA at the same structures, 131 barriers of F, Cl, N₂ and the oxide ion differed by 8% in r²SCAN, 4% in HSE06, 5% in DD-PBE0 and 14% in HISS (root mean squares, over their mean of 1.3 eV). These defects' prefactors weren't tested, and nor was the harmonic approximation.", "lab_check": "We know of no measured barrier or rate that is surely this defect's, so these values are unchecked.", "cell": {"atoms": "In40 Ga8 Zn24 O96", "side_Å": 13.02, "film's_density_g/cm³": 6.31}, "site": "cell 4, site 110 (In3Zn), an O that was chosen at random, apart from its cell's others", "charges": [{"charge": "+1", "start": {"it_is": "a chloride ion", "its_anions": [{"atom": "Cl", "its_metals_(and_how_many_O_each_has)": "Zn at 2.57 Å (4 O), In at 2.60 Å (5 O), In at 2.73 Å (5 O), In at 2.77 Å (5 O)", "Bader_charge_e": -0.69}]}, "search": "36 relaxations at neighbouring places, 17 NEBs and 10 saddles, some of which may be the same", "hops": [{"hop": "Cl moves to another place", "its_move_Å": 4.39, "its_metals": {"kept": "Zn", "lost": "In3", "gained": "In2Zn"}, "from_its_site_at_the_start_and_the_end_Å": [0.1, 4.3], "an_O_ends_within_1_Å_of_where_it_was": false, "saddles_on_the_way": 5, "film's_change": {"furthest_move": "Cl by 4.39 Å", "move_over_0.5_Å": "1 Cl, 6 O and 5 Zn", "bonds_broken": "3 In–O and 7 Zn–O", "bonds_made": "4 In–O and 7 Zn–O"}, "saddle": {"its_unstable_mode_moves_most": "Cl", "its_anions": [{"atom": "Cl", "its_metals_(and_how_many_O_each_has)": "Zn at 2.54 Å (4 O), In at 2.57 Å (5 O), In at 2.71 Å (4 O)", "Bader_charge_e": -0.67}], "atoms_within_3.5_Å_of_the_moving_Cl_xyz": "Cl 0.00 0.00 0.00; Zn -2.34 0.95 -0.26; In -1.00 -2.19 0.92; In 0.54 2.60 -0.55; O 2.50 0.58 0.99; O -1.31 1.99 -1.52; O -2.69 -0.72 0.80; Zn 1.95 -1.05 1.98; O 1.05 -2.59 1.12; O 2.57 -1.15 -1.50; O -0.38 -3.20 -1.10; O 1.44 2.04 -2.32", "imaginary_wavenumber_cm⁻¹": 70}, "end": {"it_is": "a chloride ion", "its_anions": [{"atom": "Cl", "its_metals_(and_how_many_O_each_has)": "Zn at 2.61 Å (4 O), In at 2.76 Å (4 O), In at 2.77 Å (5 O), Zn at 2.81 Å (4 O)", "Bader_charge_e": -0.69}]}, "end_over_the_start_eV": {"r²SCAN": 1.84, "HSE06": 2.02, "DD-PBE0": 2.03, "HISS": 2.34, "HSE06, relaxed": 2.02}, "barrier_eV": {"r²SCAN": 2.16, "HSE06": 2.41, "DD-PBE0": 2.42, "HISS": 2.76, "HSE06, relaxed": 2.41}, "barrier's_range_across_methods": {"eV": 0.6, "percent_of_their_mean": 25}, "zero-point_change_eV": -0.05, "rates": {"100 °C": {"prefactor_THz": 8.4, "log10_of_the_rate_per_second": {"r²SCAN": -16.3, "HSE06": -19.6, "DD-PBE0": -19.7, "HISS": -24.4, "HSE06, relaxed": -19.6}, "range_in_decades": 8.1}, "250 °C": {"prefactor_THz": 6.5, "log10_of_the_rate_per_second": {"r²SCAN": -8.0, "HSE06": -10.4, "DD-PBE0": -10.5, "HISS": -13.8, "HSE06, relaxed": -10.4}, "range_in_decades": 5.8}, "400 °C": {"prefactor_THz": 5.8, "log10_of_the_rate_per_second": {"r²SCAN": -3.4, "HSE06": -5.3, "DD-PBE0": -5.3, "HISS": -7.9, "HSE06, relaxed": -5.3}, "range_in_decades": 4.5}}}], "notes": ["While its hops were searched, it settled 0.12 eV under the first search's lowest form, in r²SCAN, and they start from there."]}], "note_on_the_runs": "A run of rough relaxations has up to four, with the time of all and the steps of the longest.", "run_times": ["rough r²SCAN relaxations of a search, in our DFT code, 10 runs (168 atoms): 306 to 2,601 s each on 4 vCPUs (AMD EPYC, Intel Xeon).", "rough r²SCAN bands, with their saddles and descents, in our DFT code, 17 runs (168 atoms): 314 to 4,915 s each on 4 vCPUs (AMD EPYC, Intel Xeon).", "r²SCAN saddle search and single point, in our DFT code (168 atoms): 642 s on 8 vCPUs (Intel Xeon).", "single points in HSE06, DD-PBE0, HISS, with the search for lower states, in our DFT code, 2 runs (168 atoms): 40 to 43 s each on one H100.", "HSE06 saddle search and single point, in our DFT code (168 atoms): 36 s on one H100.", "r²SCAN relaxation and single point, in our DFT code (168 atoms): 278 s on 8 vCPUs (Intel Xeon).", "HSE06 relaxation and single point, in our DFT code (168 atoms): 32 s on one H100.", "the whole cell's rough r²SCAN force constants, by finite differences, in our DFT code, 2 runs (168 atoms): 195 to 236 s each on one H100."]}